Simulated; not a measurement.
{"series": "The 180° wall on (010), with the tetragonal pattern reversed and the polar layers in register, which is locally Pbca, moving so that the threefold oxygens pass through the cations' plane, into the next tetrahedron along c, in HfO₂, with La in place of Hf, with a charge of −1, at (0, 0, 0) of the non-polar parent's cell", "what_changes": "the biaxial strain", "about": "These values are gathered from the members' own records, and the series may have further members that aren't given here. A pair of members is compared in the methods that have both. The methods disagree on it if two put it in opposite orders, each by more than any stated margin, and it's otherwise too close to tell if one is within that margin. Signs are counted likewise. A percentage is null where the mean size is within the margin. Agreement between methods doesn't show that they're right.", "quantities": [{"quantity": "the defect's binding energy to the wall, in eV", "methods_and_checks": ["Plane-wave PAW DFT at 0 K in the DFT code. The structures are r²SCAN+rVV10's, and the other methods are single points on those, scaled to their own lattices. No measured binding energy was found. In cells of 1.5 to 2.25 times the area, those of 54 cases in wurtzites changed on average by 7% of their mean size (one more took another form), three in PbTiO₃ by 27% and nine in HfO₂ by 23%."], "members": [{"member": "−2%", "r²SCAN": 0.066, "PBEsol": 0.062, "LDA": 0.067, "HSE06": 0.064}, {"member": "0%", "r²SCAN+rVV10": 0.082, "r²SCAN": 0.082, "PBEsol": 0.073, "LDA": 0.072, "HSE06": 0.079}, {"member": "+1%", "r²SCAN": 0.094, "PBEsol": 0.08, "LDA": 0.076}]}, {"quantity": "the barrier of the step through the defect, as the mean of its two directions, less the clean wall's, in eV", "methods_and_checks": ["Plane-wave PAW DFT at 0 K in the DFT code. The structures are r²SCAN+rVV10's, and the other methods are single points on those, scaled to their own lattices. These barriers are for a periodic cell, and none has been checked against a measurement. In AlN eight defects' effects on one changed by 100% of their mean size, on average, in a cell of twice the area."], "members": [{"member": "−2%", "r²SCAN+rVV10": 0.021, "PBEsol": 0.021, "LDA": -0.048}, {"member": "0%", "r²SCAN+rVV10": 0.028, "r²SCAN": 0.053, "PBEsol": 0.03, "LDA": -0.009, "HSE06": 0.051}, {"member": "+1%", "r²SCAN+rVV10": 0.015, "r²SCAN": 0.035, "PBEsol": 0.016, "LDA": -0.017, "HSE06": 0.032}]}, {"quantity": "the highest climb to pass the defect, in the harder direction, less the clean wall's barrier, in eV", "methods_and_checks": ["Plane-wave PAW DFT at 0 K in the DFT code. The structures are r²SCAN+rVV10's, and the other methods are single points on those, scaled to their own lattices. These barriers are for a periodic cell, and none has been checked against a measurement. In AlN eight defects' effects on one changed by 100% of their mean size, on average, in a cell of twice the area."], "members": [{"member": "−2%", "r²SCAN+rVV10": 0.237, "r²SCAN": 0.229, "PBEsol": 0.224, "LDA": 0.235, "HSE06": 0.223}, {"member": "0%", "r²SCAN+rVV10": 0.211, "r²SCAN": 0.203, "PBEsol": 0.197, "LDA": 0.207, "HSE06": 0.193}, {"member": "+1%", "r²SCAN+rVV10": 0.195, "r²SCAN": 0.186, "PBEsol": 0.181, "LDA": 0.192, "HSE06": 0.175}], "agreement": {"margin": 0.02, "all methods": {"on_each_member's_sign": {"agree": 3, "disagree": 0}, "on_each_pair's_order": {"agree": 2, "disagree": 0, "too_close_to_tell": 1}}, "r²SCAN against r²SCAN+rVV10": {"on_each_member's_sign": {"agree": 3, "disagree": 0}, "on_each_pair's_order": {"agree": 2, "disagree": 0, "too_close_to_tell": 1}, "mean_difference": -0.00833, "mean_absolute_difference_as_percent_of_the_mean_size": 3.9, "mean_absolute_difference_in_changes_between_members_as_percent_of_their_mean_size": 2.4}, "PBEsol against r²SCAN+rVV10": {"on_each_member's_sign": {"agree": 3, "disagree": 0}, "on_each_pair's_order": {"agree": 2, "disagree": 0, "too_close_to_tell": 1}, "mean_difference": -0.0137, "mean_absolute_difference_as_percent_of_the_mean_size": 6.4, "mean_absolute_difference_in_changes_between_members_as_percent_of_their_mean_size": 2.4}, "LDA against r²SCAN+rVV10": {"on_each_member's_sign": {"agree": 3, "disagree": 0}, "on_each_pair's_order": {"agree": 2, "disagree": 0, "too_close_to_tell": 1}, "mean_difference": -0.003, "mean_absolute_difference_as_percent_of_the_mean_size": 1.4, "mean_absolute_difference_in_changes_between_members_as_percent_of_their_mean_size": 4.8}, "HSE06 against r²SCAN+rVV10": {"on_each_member's_sign": {"agree": 3, "disagree": 0}, "on_each_pair's_order": {"agree": 2, "disagree": 0, "too_close_to_tell": 1}, "mean_difference": -0.0173, "mean_absolute_difference_as_percent_of_the_mean_size": 8.1, "mean_absolute_difference_in_changes_between_members_as_percent_of_their_mean_size": 14.3}}}]}